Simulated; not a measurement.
{"material": "F-43m InAs(100) on P4/nmm SnO(001)", "family": "junctions of semiconductors and insulators", "design": {"substrate": "SnO", "film": "InAs", "fit": 1}, "method": "One abrupt interface between two stoichiometric slabs in vacuum, at 0 K, with the film strained to the substrate. Indices are on the axes of each space group's standard setting. Each crystal was relaxed beforehand in r²SCAN+rVV10 in VASP. The learned potential PET-MAD ranked its faces and endings, and with D3 chose the arrangement, and but for magnetic metals and some other magnets set the film's thinning and inner displacements and each slab's far face, which DFT holds as they are. r²SCAN+rVV10 in our DFT code (PAW, 480 eV, dipole correction) relaxed up to 6 Å on each side of the interface, and the same atoms of each slab alone, for up to three pairs of endings. The values are those of the pair with the highest work of separation less the cost of its two cuts, which is the potential's less what the bare slabs gain in DFT. Band edges are those of the unstrained bulk crystals in HSE06, plus any spin–orbit shift from r²SCAN in VASP, lined up by the atoms' potentials in each slab's middle, and followed to the interface along any field there.", "check_against_measurements": {"summary": "The valence offsets were compared with published measurements on 103 pairs, whatever face was measured, and the conduction offsets on 40, many of them derived from measured gaps. They were 0.91 and 0.93 eV off (root mean square). Half of the valence offsets were within 0.38 eV, but 19 missed by over 1 eV, and the worst by 3.9 eV. Sorted afterwards, those with a face that is said to be made neutral by a partly filled plane, or with a warning of a field, did no better than predicting no change, and those with a gap of over 6 eV were about 1.2 eV off. The work and the dipole are unchecked. About a fifth of the library was added after this comparison: most of its magnets, ordered alloys and semimetals, every crystal of over 24 atoms, and those with Pr, Nd or a noble gas.", "properties": {"valence offset": {"bar": "missed, with a mean error in a change of 0.92 eV, against a bar of 0.35 and 1.76 for predicting no change", "least_change_taken_as_resolved": "0.95 eV"}, "conduction offset": {"bar": "missed, with a mean error in a change of 0.70 eV, against a bar of 0.35 and 1.42 for predicting no change", "least_change_taken_as_resolved": "0.95 eV"}}}, "known_limit": "Our DFT code often warns that a k-mesh, which is shifted off Γ, lacks the crystal's symmetry. For 107 bulk crystals with that warning, the HSE06 gaps were within 0.1 eV of VASP's. Its effect on the slabs is untested.", "warnings": ["Nothing tests how far the two crystals would react in time, or whether this interface could be grown. Other faces, endings or oxygen contents can give very different values."], "caution": "Some of these results are doubtful; see the notes after them.", "substrate": {"formula": "SnO", "space_group": "P4/nmm", "lattice_lengths_A": [3.797, 3.797, 4.771], "face": "(001)", "cells_in_the_ending": 1, "outer_planes_before_relaxing": "Sn, O₂ at 1.2 Å, Sn at 2.3 Å", "on_the_relaxed_bare_face": "each element's outermost atom lies at a depth of 0.0 Å for Sn and 1.2 Å for O", "hse06_gap_eV": 0.24, "r2scan_rvv10_gap_without_spin_orbit_coupling_eV": -0.01, "spin_orbit_coupling_included": true, "bare_ionisation_energy_eV": 4.37, "bare_electron_affinity_eV": 4.13}, "film": {"formula": "InAs", "space_group": "F-43m", "lattice_lengths_A": [6.088, 6.088, 6.088], "face": "(100)", "cells_in_the_ending": 2, "outer_planes_before_relaxing": "In, As₂ at 1.5 Å", "on_the_relaxed_bare_face": "each element's outermost atom lies at a depth of 0.0 Å for In and 0.2 Å for As", "note": "The lattice lengths are the unstrained crystal's, and the bare levels the strained film's.", "hse06_gap_eV": 0.29, "r2scan_rvv10_gap_without_spin_orbit_coupling_eV": 0.12, "spin_orbit_coupling_included": true, "bare_ionisation_energy_eV": 4.73, "bare_electron_affinity_eV": 4.44}, "fit": "4 cells of InAs(100) on 5 of SnO(001), with [01-1] along [120], in 72.1 Å² and 164 atoms; the film is strained by −1.4% and −1.4% in the plane and +1.8% along its normal", "values": {"valence_offset_eV": 0.07, "conduction_offset_eV": 0.12, "work_of_separation_J_per_m2": 0.27, "shortest_distance_across_A": 3.29, "interface_dipole_eV": 0.43, "alignment": "between types I and II, as the two valence edges are nearly level"}, "standard_errors": {"work_of_separation_J_per_m2": 0.17, "valence_offset_eV": 0.2, "conduction_offset_eV": 0.2, "interface_dipole_eV": 0.38, "shortest_distance_across_A": 0.39}, "definitions": {"valence_offset_eV": "The film's valence edge less the substrate's.", "conduction_offset_eV": "The film's conduction edge less the substrate's.", "work_of_separation_J_per_m2": "The energy to part the interface into two relaxed slabs, with the film still strained.", "shortest_distance_across_A": "The shortest distance between an atom of the substrate and one of the film.", "interface_dipole_eV": "How far joining raises the film's levels against the substrate's, from where a common vacuum level puts them.", "standard_errors": "Rough allowances for tied endings, a field in a slab, charge in r²SCAN's bands or a semimetal's gap on the k-mesh. They aren't statistical, and leave out the method's own error."}, "search": ["the learned potential PET-MAD, with D3's dispersion, relaxed 32 placings of 2 pairs of endings, and has a work of separation of 0.26 J/m² for this one", "SnO ends, before relaxing and in one cell of its face, in Sn, O₂ at 1.2 Å, Sn at 2.3 Å", "InAs(100) is made neutral by a partly filled outer plane, and ends, before relaxing and in 2 cells of its face, in In, As₂ at 1.5 Å"], "other_endings": ["in the same DFT with InAs ending in As, In₂ at 1.5 Å, which ranks 0.02 J/m² behind: valence offset −0.34 eV, conduction offset −0.29 eV, dipole +1.19 eV and work of separation 0.62 J/m², with a bare ionisation energy of 5.89 eV for InAs and As–Sn nearest across (its joined cell's furthest atom, of As, moved 0.81 Å; less sure, for a field in a slab and charge in r²SCAN's own bands)", "another pair of endings ties with the first, in this ranking or in the potential's alone, so its values could have come first"], "bonding": "shortest distance across 3.29 Å (In–Sn, the film's atom first); contacts within 1.17 times their covalent radii and 0.7 Å of both atoms' shortest: In–Sn 1.4 per nm² at 3.29 Å", "structure": {"cell_A": [[3.797, 7.594, 0.0], [-7.594, 3.797, 0.0], [0.0, 0.0, 60.48]], "symbols": "Sn O O Sn Sn O O Sn Sn O O Sn Sn O O Sn Sn O O Sn Sn O O Sn Sn O O Sn Sn O O Sn Sn O O Sn Sn O O Sn Sn O O Sn Sn O O Sn Sn O O Sn Sn O O Sn Sn O O Sn Sn O O Sn Sn O O Sn Sn O O Sn Sn O O Sn Sn O O Sn Sn O O Sn Sn O O Sn Sn O O Sn Sn O O Sn Sn O O Sn In As As In In As As In In As As In In As As In In As As In In As As In In As As In In As As In In As As In In As As In In As As In In As As In In As As In In As As In In As As In In As As In", "substrate_atoms": 100, "positions_from_the_learned_potential_A": [[-3.8, 5.7, 6.75], [-3.8, 3.8, 7.91], [-1.9, 5.7, 7.91], [-1.9, 3.8, 9.06], [-3.8, 5.7, 11.65], [-3.8, 3.8, 12.8], [-1.9, 5.7, 12.8], [-1.9, 3.8, 13.96], [-3.8, 5.7, 16.42], [-3.8, 3.8, 17.58], [-1.9, 5.7, 17.58], [-1.9, 3.8, 18.73], [-3.8, 5.7, 21.19], [-3.8, 3.8, 22.35], [-1.9, 5.7, 22.35], [-1.9, 3.8, 23.5], [-3.8, 5.71, 26.22], [-3.71, 3.78, 27.33], [-1.91, 5.81, 27.3], [-1.83, 3.86, 28.53], [-3.8, 9.5, 6.75], [-3.8, 7.6, 7.91], [-1.9, 9.5, 7.91], [-1.9, 7.6, 9.06], [-3.8, 9.49, 11.65], [-3.8, 7.59, 12.8], [-1.9, 9.49, 12.8], [-1.9, 7.59, 13.96], [-3.8, 9.49, 16.42], [-3.8, 7.59, 17.58], [-1.9, 9.49, 17.58], [-1.9, 7.59, 18.73], [-3.8, 9.49, 21.19], [-3.8, 7.59, 22.35], [-1.9, 9.49, 22.35], [-1.9, 7.59, 23.5], [-3.83, 9.48, 26.16], [-3.92, 7.63, 27.34], [-1.86, 9.49, 27.16], [-1.91, 7.65, 28.52], [-0.0, 1.9, 6.75], [-0.01, 0.0, 7.91], [-5.7, 5.7, 7.91], [-5.7, 3.8, 9.06], [-0.0, 1.9, 11.65], [0.0, 0.0, 12.8], [-5.7, 5.7, 12.8], [-5.7, 3.8, 13.96], [-0.0, 1.9, 16.42], [0.0, 0.0, 17.58], [-5.7, 5.7, 17.58], [-5.7, 3.8, 18.73], [-0.0, 1.9, 21.19], [0.0, 0.0, 22.35], [-5.7, 5.7, 22.35], [-5.7, 3.8, 23.5], [-0.0, 1.83, 26.26], [-3.78, 11.29, 27.47], [-5.72, 5.63, 27.46], [-5.63, 3.66, 28.44], [-0.0, 5.7, 6.75], [-0.01, 3.8, 7.91], [1.89, 5.7, 7.91], [1.89, 3.8, 9.06], [-0.0, 5.7, 11.65], [-0.0, 3.8, 12.8], [1.9, 5.7, 12.8], [1.9, 3.8, 13.96], [-0.0, 5.7, 16.42], [-0.0, 3.8, 17.58], [1.9, 5.7, 17.58], [1.9, 3.8, 18.73], [-0.0, 5.7, 21.19], [-0.0, 3.8, 22.35], [1.9, 5.7, 22.35], [1.9, 3.8, 23.5], [-0.02, 5.78, 26.14], [0.0, 3.82, 27.2], [1.85, 5.73, 27.29], [1.81, 3.83, 28.43], [-3.8, 1.9, 6.75], [-0.01, 7.6, 7.91], [-1.9, 1.9, 7.91], [1.89, 7.6, 9.06], [-0.0, 9.49, 11.65], [-0.0, 7.59, 12.8], [-1.9, 1.9, 12.8], [1.9, 7.59, 13.96], [-0.0, 9.49, 16.42], [-0.0, 7.59, 17.58], [-1.9, 1.9, 17.58], [1.9, 7.59, 18.73], [-0.0, 9.49, 21.19], [-0.0, 7.59, 22.35], [-1.9, 1.9, 22.35], [1.9, 7.59, 23.5], [-3.69, 1.87, 26.2], [0.06, 7.63, 27.41], [-1.81, 1.84, 27.52], [1.91, 7.53, 28.54], [-2.55, 7.58, 53.73], [-1.44, 9.81, 53.59], [-3.67, 5.36, 53.59], [-1.61, 4.73, 51.97], [-5.41, 6.63, 51.96], [-6.36, 4.73, 50.4], [-2.55, 2.83, 50.4], [-2.56, 7.58, 48.86], [-4.46, 3.78, 48.86], [-1.61, 9.48, 47.31], [-3.51, 5.68, 47.31], [-3.51, 10.43, 45.76], [-5.41, 6.63, 45.76], [-6.36, 4.73, 44.22], [-2.56, 2.83, 44.22], [-2.56, 7.58, 42.67], [-4.46, 3.78, 42.67], [-1.61, 9.48, 41.12], [-3.51, 5.68, 41.12], [-3.51, 10.43, 39.57], [0.29, 8.53, 39.57], [-6.36, 4.73, 38.02], [-2.56, 2.83, 38.02], [-2.56, 7.58, 36.47], [-4.46, 3.78, 36.47], [-1.62, 9.49, 34.94], [-3.45, 5.65, 34.92], [-1.59, 4.6, 33.32], [-5.3, 6.76, 33.4], [-6.77, 5.1, 31.89], [-2.44, 2.58, 31.72], [-4.67, 3.77, 31.45], [-0.66, 1.89, 53.73], [0.46, 4.12, 53.59], [2.02, 7.26, 53.59], [-3.51, 10.43, 51.97], [0.28, 8.53, 51.96], [-0.67, 6.63, 50.4], [-4.45, 8.52, 50.4], [-0.66, 1.89, 48.86], [1.24, 5.68, 48.86], [0.29, 3.78, 47.31], [2.19, 7.58, 47.31], [-1.61, 4.73, 45.76], [0.29, 8.53, 45.76], [-0.66, 6.63, 44.22], [-4.46, 8.53, 44.22], [-0.66, 1.89, 42.67], [1.24, 5.68, 42.67], [0.29, 3.78, 41.12], [2.19, 7.58, 41.12], [-1.61, 4.73, 39.57], [-5.41, 6.63, 39.57], [-0.66, 6.63, 38.02], [-4.46, 8.53, 38.02], [-0.66, 1.89, 36.47], [1.24, 5.68, 36.47], [0.32, 3.78, 34.94], [2.11, 7.61, 34.96], [-3.54, 10.55, 33.45], [0.18, 8.4, 33.34], [-0.9, 6.58, 31.69], [-3.94, 8.49, 31.83], [1.44, 5.71, 31.08]], "relaxed_positions_A": [[-3.8, 5.7, 6.75], [-3.8, 3.8, 7.91], [-1.9, 5.7, 7.91], [-1.9, 3.8, 9.06], [-3.8, 5.7, 11.65], [-3.8, 3.8, 12.8], [-1.9, 5.7, 12.8], [-1.9, 3.8, 13.96], [-3.8, 5.7, 16.42], [-3.8, 3.8, 17.58], [-1.9, 5.7, 17.58], [-1.9, 3.8, 18.73], [-3.8, 5.7, 21.19], [-3.8, 3.8, 22.35], [-1.9, 5.7, 22.35], [-1.9, 3.8, 23.5], [-3.77, 5.71, 26.01], [-3.71, 3.78, 27.12], [-1.88, 5.77, 27.13], [-1.83, 3.85, 28.33], [-3.8, 9.5, 6.75], [-3.8, 7.6, 7.91], [-1.9, 9.5, 7.91], [-1.9, 7.6, 9.06], [-3.8, 9.49, 11.65], [-3.8, 7.59, 12.8], [-1.9, 9.49, 12.8], [-1.9, 7.59, 13.96], [-3.8, 9.49, 16.42], [-3.8, 7.59, 17.58], [-1.9, 9.49, 17.58], [-1.9, 7.59, 18.73], [-3.8, 9.49, 21.19], [-3.8, 7.59, 22.35], [-1.9, 9.49, 22.35], [-1.9, 7.59, 23.5], [-3.82, 9.5, 26.02], [-3.86, 7.62, 27.16], [-1.86, 9.49, 27.05], [-1.9, 7.64, 28.34], [-0.0, 1.9, 6.75], [-0.01, 0.0, 7.91], [-5.7, 5.7, 7.91], [-5.7, 3.8, 9.06], [0.0, 1.9, 11.65], [0.0, 0.0, 12.8], [-5.7, 5.7, 12.8], [-5.7, 3.8, 13.96], [0.0, 1.9, 16.42], [0.0, 0.0, 17.58], [-5.7, 5.7, 17.58], [-5.7, 3.8, 18.73], [0.0, 1.9, 21.19], [0.0, 0.0, 22.35], [-5.7, 5.7, 22.35], [-5.7, 3.8, 23.5], [0.01, 1.85, 26.06], [-3.76, 11.33, 27.28], [-5.68, 5.63, 27.21], [-5.61, 3.72, 28.26], [-0.0, 5.7, 6.75], [-0.01, 3.8, 7.91], [1.89, 5.7, 7.91], [1.89, 3.8, 9.06], [0.0, 5.7, 11.65], [0.0, 3.8, 12.8], [1.9, 5.7, 12.8], [1.9, 3.8, 13.96], [0.0, 5.7, 16.42], [0.0, 3.8, 17.58], [1.9, 5.7, 17.58], [1.9, 3.8, 18.73], [0.0, 5.7, 21.19], [0.0, 3.8, 22.35], [1.9, 5.7, 22.35], [1.9, 3.8, 23.5], [0.02, 5.75, 26.0], [0.01, 3.8, 27.07], [1.88, 5.72, 27.17], [1.86, 3.8, 28.31], [-3.8, 1.9, 6.75], [-0.01, 7.6, 7.91], [-1.9, 1.9, 7.91], [1.89, 7.6, 9.06], [0.0, 9.49, 11.65], [0.0, 7.59, 12.8], [-1.9, 1.9, 12.8], [1.9, 7.59, 13.96], [0.0, 9.49, 16.42], [0.0, 7.59, 17.58], [-1.9, 1.9, 17.58], [1.9, 7.59, 18.73], [0.0, 9.49, 21.19], [0.0, 7.59, 22.35], [-1.9, 1.9, 22.35], [1.9, 7.59, 23.5], [-3.71, 1.87, 26.02], [0.04, 7.62, 27.23], [-1.83, 1.86, 27.28], [1.91, 7.56, 28.4], [-2.62, 7.57, 53.78], [-1.51, 9.8, 53.64], [-3.74, 5.35, 53.63], [-1.68, 4.72, 52.01], [-5.48, 6.62, 52.01], [-6.43, 4.72, 50.44], [-2.62, 2.82, 50.44], [-2.62, 7.57, 48.91], [-4.52, 3.77, 48.91], [-1.67, 9.47, 47.36], [-3.57, 5.67, 47.36], [-3.57, 10.42, 45.81], [-5.47, 6.62, 45.81], [-6.42, 4.72, 44.26], [-2.62, 2.83, 44.26], [-2.62, 7.57, 42.71], [-4.52, 3.77, 42.71], [-1.67, 9.47, 41.16], [-3.57, 5.67, 41.16], [-3.57, 10.42, 39.61], [0.23, 8.52, 39.61], [-6.42, 4.72, 38.07], [-2.62, 2.83, 38.07], [-2.62, 7.57, 36.52], [-4.52, 3.77, 36.52], [-1.66, 9.48, 34.98], [-3.55, 5.65, 34.95], [-1.68, 4.65, 33.36], [-5.44, 6.67, 33.42], [-6.83, 4.99, 31.83], [-2.42, 2.61, 31.72], [-4.67, 3.75, 31.41], [-0.72, 1.88, 53.78], [0.39, 4.11, 53.64], [1.96, 7.25, 53.63], [-3.58, 10.42, 52.01], [0.22, 8.52, 52.01], [-0.73, 6.62, 50.44], [-4.52, 8.51, 50.44], [-0.72, 1.88, 48.91], [1.17, 5.67, 48.91], [0.23, 3.77, 47.36], [2.12, 7.57, 47.36], [-1.67, 4.72, 45.81], [0.23, 8.52, 45.81], [-0.72, 6.62, 44.26], [-4.52, 8.52, 44.26], [-0.72, 1.88, 42.71], [1.17, 5.67, 42.71], [0.23, 3.77, 41.16], [2.12, 7.57, 41.16], [-1.67, 4.72, 39.61], [-5.47, 6.62, 39.61], [-0.72, 6.62, 38.07], [-4.52, 8.52, 38.07], [-0.72, 1.88, 36.52], [1.17, 5.67, 36.52], [0.23, 3.79, 34.97], [2.1, 7.57, 34.98], [-3.56, 10.47, 33.45], [0.19, 8.49, 33.4], [-1.01, 6.7, 31.75], [-4.08, 8.4, 31.81], [1.3, 5.73, 31.39]], "largest_force_eV_per_A": 0.073}, "notes_on_the_results": {"warnings": ["r²SCAN all but closes SnO's gap, so its edges are less sure.", "InAs's bare levels, and so the dipole, are those of its partly filled plane, and may be far from a real surface's. So may the line-up, where the crystals hardly bond.", "r²SCAN all but closes InAs's gap, so its edges are less sure.", "Alone, the slab of InAs has rearranged, moving an atom of In by 1.2 Å, much as in the joined cell. Its bare levels are that slab's, and the work is measured against it."]}, "run_times": ["structure search with the learned potential PET-MAD and D3 (164 atoms): 394 s on 16 vCPUs (AMD EPYC).", "r²SCAN+rVV10 potentials and edges of a bulk crystal in our DFT code, 2 runs (2 to 4 atoms): 4 to 7 s each on 16 vCPUs (AMD EPYC, Intel Xeon).", "HSE06 band edges of a bulk crystal in our DFT code, 2 runs (2 to 4 atoms): 6 to 8 s each on 16 vCPUs (AMD EPYC).", "r²SCAN+rVV10 relaxation of a slab in our DFT code, 5 runs (64 to 164 atoms): 63 to 603 s each on 16 vCPUs (AMD EPYC).", "r²SCAN+rVV10 single point of a slab in our DFT code, 2 runs (164 atoms): 190 to 219 s each on 60 vCPUs (AMD EPYC).", "r²SCAN+rVV10 single point of a slab in our DFT code, 3 runs (64 to 100 atoms): 101 to 162 s each on 16 vCPUs (AMD EPYC, Intel Xeon)."]}